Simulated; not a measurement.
{"subject": "Diffusion of S in place of Al, with one Al vacancy, along the Σ3 (112)[1-10] symmetric tilt boundary of IrAl (CsCl type)", "series": ["Vacancies, alone or with a guest, diffusing along the Σ3 (112)[1-10] symmetric tilt boundary of IrAl (CsCl type), in which the moving element changes", "Diffusion of S in place of Al, with one Al vacancy, along grain boundaries of IrAl (CsCl type), in which the boundary changes"], "method": "Plane-wave PAW r²SCAN, at a cutoff of 570 eV, with no spin–orbit coupling, zero-point energy, tunnelling or entropy. The periodic cell has 160 sites and one defect, 9.9 Å from its images. Its size is fixed, as are the atoms at its second boundary, 12.4 Å away. The perfect crystal's cell has 128 sites, and meshes that are about as dense. The perfect crystal's lowest form was also relaxed in r²SCAN in a cell of 432 sites. That changes its lowest energy by -0.10 eV in r²SCAN, and the segregation energies count from there. PBEsol and RPBE take r²SCAN's change. The perfect crystal's barriers are still the smaller cell's. A learned potential proposed the defect's forms and the hops between them, some of several atoms at once, within about 4.5 Å of the boundary. An optimiser of ours then relaxed on r²SCAN's forces the forms that might be lowest, and the forms and saddles of the lowest routes, aiming at 0.03 eV/Å, on 4 k-points and with a Gaussian smearing of 0.25 eV. Those runs had no spin. Hops in which atoms pass from site to site in a ring round the cell, or that take an antisite about half its width from the rest of the defect, were left out. Each relaxed hop was traced from end to end, in steps that move no atom by more than about 1 Å, so a short one may have no points but its ends and its top. No frequencies were calculated. Each energy is a single point on 27 k-points, with a search for lower electronic states, extrapolated from a smearing of 0.15 eV. There the program solves a few k-points and interpolates to the rest, and the search's trials take a coarser mesh. The other methods are such single points on r²SCAN's deciding structures, on 27 k-points, scaled to their own volume of IrAl: PBEsol (330 eV, lengths × 0.9984) and RPBE (330 eV, lengths × 1.0128). Lengths, charges and moments are r²SCAN's. A route is a chain of hops that carries S on without end, at least partly along the named direction, and its migration barrier is its highest point over that defect's lowest form. A guest and its vacancy or extra atom travel together, within about half the cell's width, so routes on which they part are left out. Of the host's atoms only Al was sent from site to site, so forms and routes with antisites weren't sought, though any that turned up count. They could raise or lower the barrier. Each migration barrier counts from the lowest state in its own cell, so where the boundary binds the mover it can have a higher one than the crystal and still carry more.", "known_errors": "In random cases without a gap, a second search, twice as hard and on another potential, changed the easiest direction's value by 0.03 eV on average (2% of the mean value), and by over 0.1 eV in 4 of 32, and the other direction's by 0.02 eV on average (1% of the mean value), and by over 0.1 eV in 3 of 32. In tests, mostly of metals' grain boundaries, a new search in a cell of about twice the area changed the easiest direction's value by 0.15 eV on average (8% of the mean value), and by over 0.1 eV in 7 of 12, and the other direction's by 0.13 eV on average (6% of the mean value), and by over 0.1 eV in 3 of 11. One ordered boundary or interface at 0 K isn't a real one, which is more disordered and has many routes. Perfect IrAl is barely stable against vacancies, and in r²SCAN slightly unstable. ", "lab_check": "Too few measurements could be compared to pass or fail our migration barriers in conducting compounds. The mean error of r²SCAN was 1.56 eV for 3 loosely measured activation energies of guests in films of TiN (205% of their size, with all of ours too high). Such measurements disagree widely, and a film may have open gaps between its grains.", "clean_boundary": {"method": "r²SCAN", "crystal": "CsCl type", "sigma": 3, "disorientation_deg": 60.0, "energy_J_m2": 0.603, "excess_volume_A": 0.17, "work_of_separation_J_m2": 4.16, "roomiest_hole_radius_A": 1.9, "roomiest_hole_radius_in_the_bulk_A": 1.67, "repeat_in_coincidence_cells": 1, "found_by": "A search of 1,282 trials on interatomic potentials, ranked by the learned PET-MAD, varied the grains' slide, the boundary's number of atoms and its repeat, at the crystal's composition. r²SCAN relaxed the lowest candidates, and this is the lowest of those that ended soundly, or the simplest that ties with it."}, "doubts": ["Some of these results are doubtful; see the notes after them."], "in_the_perfect_crystal": [{"defect": "S in place of Al, with one Al vacancy", "searched": {"PET-MAD": {"starts": 20, "forms": 4, "paths": 5}, "r²SCAN": {"forms": 2, "paths": 2}}, "forms": [{"form": "A", "S": {"neighbours_A": {"Ir": [2.3, 2.3, 2.3, 2.3]}, "next_atom_beyond_those_A": 3.06, "Voronoi_volume_A3": 14.8, "from_the_nearest_Al_site_A": 0.66, "Bader_charge_e": -0.29}, "emptiest_Al_site_before_it_was_emptied": {"neighbours_A": {"Ir": [2.59, 2.59, 2.59, 2.59, 2.59, 2.59, 2.59, 2.59], "Al": [2.99, 2.99, 2.99, 2.99, 2.99, 2.99]}, "next_atom_beyond_those_A": 4.23, "Voronoi_volume_A3": 13.4}, "nearest_atom_to_that_site_now_A": 2.33, "S_to_that_A": 2.33, "over_the_lowest_form_eV": {"r²SCAN": 0.0}}, {"form": "B", "S": {"neighbours_A": {"Ir": [2.33, 2.33, 2.4, 2.4, 2.88, 2.88], "Al": [2.64]}, "next_atom_beyond_those_A": 2.96, "Voronoi_volume_A3": 13.5, "from_the_nearest_Al_site_A": 0.46, "Bader_charge_e": -0.36}, "emptiest_Al_site_before_it_was_emptied": {"neighbours_A": {"Ir": [2.59, 2.59, 2.59, 2.59, 2.59, 2.59, 2.59, 2.59], "Al": [2.99, 2.99, 2.99, 2.99, 2.99, 2.99]}, "next_atom_beyond_those_A": 4.23, "Voronoi_volume_A3": 13.4}, "nearest_atom_to_that_site_now_A": 2.6, "S_to_that_A": 3.88, "over_the_lowest_form_eV": {"r²SCAN": 0.79}}], "main_hops": [{"hop": 1, "between_forms": ["A", "A"], "atoms_that_move_A": [["S", 1.67]], "S_at_the_top": {"neighbours_A": {"Ir": [2.22, 2.22, 2.33, 2.33]}, "next_atom_beyond_those_A": 3.06, "Voronoi_volume_A3": 16.9, "Bader_charge_e": -0.49}, "top_over_its_two_ends_eV": {"r²SCAN": [0.52, 0.52]}, "top_over_the_lowest_form_eV": {"r²SCAN": 0.52}}, {"hop": 2, "between_forms": ["A", "B"], "atoms_that_move_A": [["Al", 2.89]], "Al_at_the_top": {"neighbours_A": {"Ir": [2.34, 2.34, 2.36, 2.36], "S": [2.43]}, "next_atom_beyond_those_A": 3.27, "Voronoi_volume_A3": 16.8, "Bader_charge_e": 2.23}, "top_over_its_two_ends_eV": {"r²SCAN": [2.1, 1.31]}, "top_over_the_lowest_form_eV": {"r²SCAN": 2.1}}], "lowest_route_in_any_direction": {"hops_in_a_repeat": 5, "repeat_A": 2.99, "highest_hop": 2, "migration_barrier_eV": {"r²SCAN": 2.1, "PBEsol": 2.14, "RPBE": 1.9}}}], "at_the_boundary": [{"defect": "S in place of Al, with one Al vacancy", "searched": {"PET-MAD": {"starts": 76, "forms": 54, "paths": 265}, "r²SCAN": {"forms": 18, "paths": 14, "further_tops_looked_at": 16}}, "forms": [{"form": "A", "S": {"height_A": 0.0, "neighbours_A": {"Ir": [2.32, 2.32, 2.42, 2.42]}, "next_atom_beyond_those_A": 3.11, "Voronoi_volume_A3": 18.0, "from_the_nearest_Al_site_A": 1.49, "Bader_charge_e": -0.34}, "emptiest_Al_site_before_it_was_emptied": {"height_A": 1.33, "neighbours_A": {"Ir": [2.58, 2.58, 2.58, 2.58, 2.61, 2.65, 2.65], "Al": [2.67, 2.95, 2.95, 2.98, 3.03, 3.03]}, "next_atom_beyond_those_A": 3.73, "Voronoi_volume_A3": 13.9}, "nearest_atom_to_that_site_now_A": 1.5, "S_to_that_A": 1.5, "over_the_lowest_form_eV": {"r²SCAN": 0.0}}, {"form": "B", "S": {"height_A": 0.25, "neighbours_A": {"Al": [2.21], "Ir": [2.29, 2.38, 2.41, 2.59]}, "next_atom_beyond_those_A": 3.07, "Voronoi_volume_A3": 16.8, "from_the_nearest_Al_site_A": 1.38, "Bader_charge_e": -0.84}, "emptiest_Al_site_before_it_was_emptied": {"height_A": 1.33, "neighbours_A": {"Ir": [2.58, 2.58, 2.58, 2.58, 2.61, 2.65, 2.65], "Al": [2.67, 2.95, 2.95, 2.98, 3.03, 3.03]}, "next_atom_beyond_those_A": 3.73, "Voronoi_volume_A3": 13.9}, "nearest_atom_to_that_site_now_A": 1.77, "S_to_that_A": 1.77, "over_the_lowest_form_eV": {"r²SCAN": 1.0}}, {"form": "C", "S": {"height_A": 1.18, "neighbours_A": {"Ir": [2.31, 2.35, 2.38, 2.69], "Al": [2.49, 2.59]}, "next_atom_beyond_those_A": 2.94, "Voronoi_volume_A3": 14.2, "from_the_nearest_Al_site_A": 0.61, "Bader_charge_e": -0.65}, "emptiest_Al_site_before_it_was_emptied": {"height_A": 2.49, "neighbours_A": {"Ir": [2.55, 2.55, 2.58, 2.6, 2.62, 2.62, 2.63, 2.63], "Al": [2.95, 2.95, 3.01, 3.01, 3.02, 3.06]}, "next_atom_beyond_those_A": 4.23, "Voronoi_volume_A3": 13.5}, "nearest_atom_to_that_site_now_A": 2.5, "S_to_that_A": 4.36, "over_the_lowest_form_eV": {"r²SCAN": 1.43}}, {"form": "D", "S": {"height_A": 0.06, "neighbours_A": {"Ir": [2.29, 2.31, 2.34]}, "next_atom_beyond_those_A": 2.8, "Voronoi_volume_A3": 14.5, "from_the_nearest_Al_site_A": 0.47, "Bader_charge_e": -0.3}, "emptiest_Al_site_before_it_was_emptied": {"height_A": 1.33, "neighbours_A": {"Ir": [2.58, 2.58, 2.58, 2.58, 2.61, 2.65, 2.65], "Al": [2.67, 2.95, 2.95, 2.98, 3.03, 3.03]}, "next_atom_beyond_those_A": 3.73, "Voronoi_volume_A3": 13.9}, "nearest_atom_to_that_site_now_A": 2.38, "S_to_that_A": 3.83, "over_the_lowest_form_eV": {"r²SCAN": 1.49}}, {"form": "E", "S": {"height_A": 1.1, "neighbours_A": {"Ir": [2.29, 2.32, 2.43, 2.76], "Al": [2.45, 2.58]}, "next_atom_beyond_those_A": 2.93, "Voronoi_volume_A3": 14.3, "from_the_nearest_Al_site_A": 0.68, "Bader_charge_e": -0.7}, "emptiest_Al_site_before_it_was_emptied": {"height_A": 0.0, "neighbours_A": {"Ir": [2.59, 2.59, 2.66, 2.66, 2.67, 2.67, 2.67, 2.67], "Al": [3.03, 3.03, 3.03, 3.03, 3.06, 3.06]}, "next_atom_beyond_those_A": 4.23, "Voronoi_volume_A3": 14.3}, "nearest_atom_to_that_site_now_A": 2.55, "S_to_that_A": 3.65, "over_the_lowest_form_eV": {"r²SCAN": 1.52}}, {"form": "F", "S": {"height_A": 0.7, "neighbours_A": {"Ir": [2.26, 2.27, 2.37], "Al": [2.45]}, "next_atom_beyond_those_A": 2.95, "Voronoi_volume_A3": 16.5, "from_the_nearest_Al_site_A": 1.85, "Bader_charge_e": -0.58}, "antisites": ["Ir on Al, 4.3 Å from the empty site"], "atoms_between_sites": ["S"], "element_of_the_empty_site": "Al", "emptiest_Al_site_before_it_was_emptied": {"height_A": 1.33, "neighbours_A": {"Ir": [2.58, 2.58, 2.58, 2.58, 2.61, 2.65, 2.65], "Al": [2.67, 2.95, 2.95, 2.98, 3.03, 3.03]}, "next_atom_beyond_those_A": 3.73, "Voronoi_volume_A3": 13.9}, "nearest_atom_to_that_site_now_A": 0.4, "S_to_that_A": 2.65, "host_atoms_well_off_their_sites": 1, "over_the_lowest_form_eV": {"r²SCAN": 1.6}}, {"form": "G", "S": {"height_A": 1.07, "neighbours_A": {"Ir": [2.29, 2.35]}, "next_atom_beyond_those_A": 2.61, "Voronoi_volume_A3": 15.3, "from_the_nearest_Al_site_A": 2.38, "Bader_charge_e": -0.8}, "antisites": ["Ir on Al, 5.2 Å from the empty site", "S on Ir, 2.6 Å from the empty site"], "element_of_the_empty_site": "Al", "emptiest_Al_site_before_it_was_emptied": {"height_A": 1.33, "neighbours_A": {"Ir": [2.58, 2.58, 2.58, 2.58, 2.61, 2.65, 2.65], "Al": [2.67, 2.95, 2.95, 2.98, 3.03, 3.03]}, "next_atom_beyond_those_A": 3.73, "Voronoi_volume_A3": 13.9}, "nearest_atom_to_that_site_now_A": 0.55, "S_to_that_A": 2.83, "host_atoms_well_off_their_sites": 1, "over_the_lowest_form_eV": {"r²SCAN": 1.69}}], "main_hops": [{"hop": 1, "between_forms": ["one that isn't listed", "D"], "atoms_that_move_A": [["Al", 2.86]], "Al_at_the_top": {"height_A": 1.81, "neighbours_A": {"Ir": [2.34, 2.37, 2.41, 2.41], "S": [2.49]}, "next_atom_beyond_those_A": 3.17, "Voronoi_volume_A3": 17.2, "Bader_charge_e": 2.18}, "top_over_the_lowest_form_eV": {"r²SCAN": 2.79}}, {"hop": 2, "between_forms": ["E", "one that isn't listed"], "atoms_that_move_A": [["Al", 2.93]], "Al_at_the_top": {"height_A": 1.44, "neighbours_A": {"Ir": [2.34, 2.34, 2.35, 2.36], "S": [2.47]}, "next_atom_beyond_those_A": 3.26, "Voronoi_volume_A3": 17.1, "Bader_charge_e": 2.22}, "top_over_the_lowest_form_eV": {"r²SCAN": 2.79}}, {"hop": 3, "between_forms": ["E", "D"], "atoms_that_move_A": [["S", 3.21]], "S_at_the_top": {"height_A": 0.04, "neighbours_A": {"Ir": [2.1, 2.1, 2.14]}, "next_atom_beyond_those_A": 2.62, "Voronoi_volume_A3": 15.7, "Bader_charge_e": -0.56}, "top_over_its_two_ends_eV": {"r²SCAN": [1.35, 1.38]}, "top_over_the_lowest_form_eV": {"r²SCAN": 2.87}}, {"hop": 4, "between_forms": ["B", "C"], "atoms_that_move_A": [["Al", 3.01], ["S", 1.71]], "S_at_the_top": {"height_A": 1.08, "neighbours_A": {"Ir": [2.29, 2.34, 2.35], "Al": [2.41, 2.56]}, "next_atom_beyond_those_A": 2.92, "Voronoi_volume_A3": 15.1, "Bader_charge_e": -0.69}, "top_over_its_two_ends_eV": {"r²SCAN": [2.4, 1.98]}, "top_over_the_lowest_form_eV": {"r²SCAN": 3.41}}, {"hop": 5, "between_forms": ["G", "F"], "atoms_that_move_A": [["Al", 3.14], ["S", 0.89]], "S_at_the_top": {"height_A": 0.74, "neighbours_A": {"Ir": [2.21, 2.28, 2.54, 2.7], "Al": [2.4, 2.68, 2.74, 2.75]}, "next_atom_beyond_those_A": 2.99, "Voronoi_volume_A3": 13.4, "Bader_charge_e": -0.87}, "top_over_its_two_ends_eV": {"r²SCAN": [1.8, 1.89]}, "top_over_the_lowest_form_eV": {"r²SCAN": 3.49}}], "lowest_route_along_[1-10]": {"hops_in_a_repeat": 12, "repeat_A": {"[1-10]": 4.23, "[11-1]": 0.0}, "highest_hop": 3, "migration_barrier_eV": {"r²SCAN": 2.87, "PBEsol": 2.91, "RPBE": 2.59}}, "lowest_route_along_[11-1]": {"hops_in_a_repeat": 9, "repeat_A": {"[1-10]": 0.0, "[11-1]": 5.18}, "highest_hop": 5, "migration_barrier_eV": {"r²SCAN": 3.49, "PBEsol": 3.12, "RPBE": 3.05}}}], "result": {"in the perfect crystal": {"migration_barrier_eV": {"r²SCAN": 2.1, "PBEsol": 2.14, "RPBE": 1.9}}, "along [1-10]": {"migration_barrier_eV": {"r²SCAN": 2.87, "PBEsol": 2.91, "RPBE": 2.59}}, "along [11-1]": {"migration_barrier_eV": {"r²SCAN": 3.49, "PBEsol": 3.12, "RPBE": 3.05}}, "segregation_energy_eV_negative_if_bound": {"r²SCAN": -1.13, "PBEsol": -0.85, "RPBE": -0.89}, "easiest_top_over_the_lowest_state_in_the_perfect_crystal_eV": {"r²SCAN": 1.74, "PBEsol": 2.06, "RPBE": 1.7}, "easiest_direction_less_the_perfect_crystal_eV": {"r²SCAN": 0.78, "PBEsol": 0.78, "RPBE": 0.7}, "agreement": "The methods agree on the sign. In r²SCAN, PBEsol and RPBE the migration barrier is higher along the boundary. They span 0.08 eV, or 10% of the largest.", "with_the_segregation_energy_counted": {"about": "That difference plus the segregation energy is the change in the activation energy of the flux that this defect carries, while it's dilute and in equilibrium with the perfect crystal. A strongly bound one soon fills its sites, and then gains less. Another defect may carry more.", "easiest_direction_less_the_perfect_crystal_eV": {"r²SCAN": -0.36, "PBEsol": -0.08, "RPBE": -0.19}, "agreement": "The methods agree on the sign. In r²SCAN, PBEsol and RPBE that flux has a lower activation energy along the boundary. They span 0.28 eV, or 78% of the largest."}, "log10_rates": {"about": "The common logarithm of (kT/h) exp(−E/kT), per second, with that migration barrier as E. The prefactor is assumed, and entropies and correlation are left out, so it may be off by a few powers of ten. It's for a defect that is already there.", "at_100_C": {"easiest direction": {"r²SCAN": -25.9, "PBEsol": -26.4, "RPBE": -22.1, "spread": 4.3}, "perfect crystal": {"r²SCAN": -15.5, "PBEsol": -16.0, "RPBE": -12.8, "spread": 3.2}}, "at_400_C": {"easiest direction": {"r²SCAN": -8.3, "PBEsol": -8.6, "RPBE": -6.2, "spread": 2.4}, "perfect crystal": {"r²SCAN": -2.6, "PBEsol": -2.9, "RPBE": -1.1, "spread": 1.8}}}}, "structures": {"of": "S in place of Al, with one Al vacancy, at the boundary, relaxed in r²SCAN", "cell_A": [[8.4672, 5.1851, 0.0], [-8.4672, 5.1851, 0.0], [0.0, 0.0, 24.7844]], "boundary_at_z_A": 12.39, "symbols": "Ir Ir Ir Ir Ir Ir Ir Ir Ir Ir Ir Ir Al Al Al Al Al Al Al Al Al Al Al Al Ir Ir Ir Ir Ir Ir Ir Ir Ir Ir Ir Ir Ir Ir Ir Ir Ir Ir Ir Ir Ir Ir Ir Ir Ir Ir Ir Ir Ir Ir Ir Ir Ir Ir Ir Ir Ir Ir Ir Ir Ir Ir Ir Ir Ir Ir Ir Ir Ir Ir Ir Ir Ir Ir Ir Ir Ir Ir Ir Ir Ir Ir Ir Ir Ir Ir Ir Ir Al Al Al Al Al Al Al Al Al Al Al Al Al Al Al Al Al Al Al Al Al Al Al Al Al Al Al Al Al Al Al Al Al Al Al Al Al Al Al Al Al Al Al Al Al Al Al Al Al Al Al Al Al Al Al Al Al Al Al Al Al Al Al Al Al Al S", "lowest_form_A": [[-2.12, 6.96, 0.0], [-4.23, 8.66, 1.37], [-4.23, 8.66, 23.42], [2.12, 1.78, 0.0], [0.0, 3.48, 1.37], [0.0, 3.48, 23.42], [2.12, 6.96, 0.0], [0.0, 8.66, 1.37], [0.0, 8.66, 23.42], [6.35, 6.96, 0.0], [4.23, 8.66, 1.37], [4.23, 8.66, 23.42], [-2.12, 9.56, 0.0], [-4.23, 6.09, 1.33], [-4.23, 6.09, 23.45], [2.12, 4.37, 0.0], [0.0, 0.9, 1.33], [0.0, 0.9, 23.45], [2.12, 9.56, 0.0], [0.0, 6.09, 1.33], [0.0, 6.09, 23.45], [6.35, 9.56, 0.0], [4.23, 6.09, 1.33], [4.23, 6.09, 23.45], [-2.12, 5.2, 2.52], [-4.24, 6.92, 3.78], [-2.12, 8.64, 4.99], [-4.24, 5.18, 6.19], [-2.1, 6.9, 7.42], [-4.24, 8.62, 8.63], [-2.1, 10.35, 9.88], [-4.27, 6.93, 11.01], [-1.79, 8.56, 12.39], [-4.26, 6.93, 13.77], [-2.1, 10.35, 14.9], [-4.24, 8.62, 16.16], [-2.1, 6.9, 17.36], [-4.24, 5.18, 18.59], [-2.12, 8.64, 19.8], [-4.23, 6.92, 21.0], [-2.12, 5.2, 22.26], [2.12, 0.01, 2.52], [-0.0, 1.73, 3.78], [2.12, 3.45, 4.99], [-0.01, -0.01, 6.2], [2.1, 1.71, 7.42], [-0.02, 3.43, 8.61], [2.11, 5.17, 9.88], [-0.02, 1.72, 11.03], [1.86, 3.35, 12.39], [-0.02, 1.72, 13.76], [2.11, 5.17, 14.9], [-0.02, 3.43, 16.17], [2.1, 1.71, 17.37], [-0.01, -0.01, 18.59], [2.12, 3.45, 19.8], [-0.0, 1.73, 21.01], [2.12, 0.02, 22.26], [2.12, 5.2, 2.53], [0.0, 6.92, 3.78], [2.12, 8.64, 4.97], [0.0, 5.17, 6.2], [2.13, 6.9, 7.41], [0.01, 8.62, 8.61], [2.13, 10.35, 9.85], [0.02, 6.9, 11.03], [2.12, 8.59, 12.39], [0.02, 6.9, 13.76], [2.13, 10.35, 14.94], [0.01, 8.62, 16.18], [2.13, 6.9, 17.38], [0.01, 5.17, 18.58], [2.12, 8.64, 19.81], [0.0, 6.92, 21.01], [2.12, 5.2, 22.26], [6.35, 5.2, 2.53], [4.23, 6.92, 3.78], [6.35, 8.64, 4.97], [4.23, 5.18, 6.2], [6.34, 6.91, 7.41], [4.23, 8.62, 8.6], [6.34, 10.36, 9.86], [4.23, 6.93, 11.05], [6.35, 8.6, 12.39], [4.23, 6.93, 13.74], [6.34, 10.36, 14.92], [4.23, 8.63, 16.18], [6.34, 6.91, 17.38], [4.23, 5.18, 18.58], [6.35, 8.64, 19.81], [4.23, 6.92, 21.01], [6.35, 5.2, 22.26], [-2.12, 7.78, 2.5], [-4.24, 9.51, 3.76], [-2.12, 6.05, 4.98], [-4.24, 7.78, 6.24], [-2.13, 9.5, 7.46], [-4.24, 6.04, 8.63], [-2.13, 7.8, 9.91], [-2.12, 5.98, 12.39], [-2.13, 7.81, 14.88], [-4.23, 6.04, 16.15], [-2.13, 9.5, 17.33], [-4.23, 7.78, 18.55], [-2.11, 6.05, 19.81], [-4.24, 9.51, 21.03], [-2.12, 7.78, 22.28], [2.12, 2.6, 2.5], [0.0, 4.33, 3.75], [2.11, 0.86, 4.97], [-0.01, 2.58, 6.2], [2.13, 4.31, 7.46], [-0.03, 0.83, 8.66], [2.11, 2.62, 9.89], [-0.03, 4.32, 11.05], [2.1, 0.77, 12.39], [-0.03, 4.32, 13.74], [2.11, 2.62, 14.9], [-0.03, 0.84, 16.12], [2.13, 4.31, 17.33], [-0.01, 2.58, 18.58], [2.11, 0.86, 19.81], [0.0, 4.33, 21.03], [2.12, 2.6, 22.28], [2.12, 7.78, 2.5], [-0.0, 9.51, 3.75], [2.12, 6.04, 4.97], [0.0, 7.77, 6.2], [2.11, 9.49, 7.42], [0.03, 6.02, 8.67], [2.13, 7.75, 9.9], [0.04, 9.51, 11.04], [2.17, 5.96, 12.39], [0.04, 9.51, 13.75], [2.13, 7.75, 14.88], [0.03, 6.02, 16.12], [2.11, 9.49, 17.36], [0.0, 7.77, 18.58], [2.12, 6.04, 19.81], [-0.0, 9.51, 21.03], [2.12, 7.78, 22.29], [6.35, 7.78, 2.5], [4.23, 9.52, 3.75], [6.35, 6.04, 4.97], [4.23, 7.77, 6.2], [6.35, 9.5, 7.43], [4.24, 5.99, 8.72], [6.33, 7.76, 9.9], [4.23, 9.46, 11.06], [6.3, 5.96, 12.39], [4.23, 9.46, 13.73], [6.34, 7.76, 14.88], [4.24, 5.99, 16.06], [6.35, 9.5, 17.36], [4.23, 7.77, 18.58], [6.35, 6.04, 19.81], [4.23, 9.52, 21.04], [6.35, 7.78, 22.29], [-4.2, 8.8, 12.39]], "top_of_the_easiest_route_A": [[-2.12, 6.96, 0.0], [-4.23, 8.66, 1.37], [-4.23, 8.66, 23.42], [2.12, 1.78, 0.0], [0.0, 3.48, 1.37], [0.0, 3.48, 23.42], [2.12, 6.96, 0.0], [0.0, 8.66, 1.37], [0.0, 8.66, 23.42], [6.35, 6.96, 0.0], [4.23, 8.66, 1.37], [4.23, 8.66, 23.42], [-2.12, 9.56, 0.0], [-4.23, 6.09, 1.33], [-4.23, 6.09, 23.45], [2.12, 4.37, 0.0], [0.0, 0.9, 1.33], [0.0, 0.9, 23.45], [2.12, 9.56, 0.0], [0.0, 6.09, 1.33], [0.0, 6.09, 23.45], [6.35, 9.56, 0.0], [4.23, 6.09, 1.33], [4.23, 6.09, 23.45], [-2.12, 5.2, 2.52], [-4.24, 6.92, 3.77], [-2.12, 8.64, 4.97], [-4.24, 5.17, 6.16], [-2.1, 6.9, 7.39], [-4.23, 8.6, 8.61], [-2.06, 10.38, 9.87], [-4.43, 6.74, 10.87], [-1.58, 8.87, 12.4], [-4.44, 6.79, 13.9], [-2.1, 10.35, 14.89], [-4.23, 8.62, 16.15], [-2.12, 6.92, 17.39], [-4.24, 5.17, 18.62], [-2.12, 8.65, 19.81], [-4.24, 6.92, 21.01], [-2.12, 5.2, 22.26], [2.11, 0.01, 2.52], [-0.0, 1.74, 3.77], [2.12, 3.46, 4.97], [-0.01, -0.0, 6.17], [2.1, 1.72, 7.38], [-0.01, 3.45, 8.6], [2.13, 5.17, 9.87], [0.03, 1.79, 11.02], [2.0, 3.4, 12.44], [0.0, 1.77, 13.78], [2.13, 5.16, 14.91], [-0.02, 3.46, 16.19], [2.11, 1.72, 17.4], [-0.01, 0.0, 18.61], [2.12, 3.46, 19.81], [-0.0, 1.74, 21.02], [2.12, 0.01, 22.27], [2.12, 5.2, 2.52], [0.0, 6.92, 3.77], [2.12, 8.64, 4.96], [0.01, 5.18, 6.19], [2.13, 6.89, 7.4], [-0.0, 8.61, 8.57], [2.1, 10.34, 9.76], [0.06, 6.98, 11.03], [2.23, 8.57, 12.4], [0.07, 6.96, 13.76], [2.11, 10.34, 15.02], [-0.0, 8.62, 16.21], [2.12, 6.89, 17.38], [0.0, 5.18, 18.6], [2.12, 8.64, 19.82], [0.0, 6.92, 21.01], [2.12, 5.2, 22.26], [6.35, 5.2, 2.52], [4.23, 6.92, 3.77], [6.35, 8.65, 4.96], [4.24, 5.18, 6.19], [6.34, 6.91, 7.39], [4.23, 8.6, 8.58], [6.33, 10.37, 9.8], [4.24, 6.9, 11.02], [6.38, 8.59, 12.39], [4.24, 6.85, 13.74], [6.32, 10.36, 14.97], [4.23, 8.6, 16.18], [6.35, 6.91, 17.38], [4.23, 5.18, 18.59], [6.35, 8.65, 19.81], [4.23, 6.92, 21.01], [6.35, 5.2, 22.26], [-2.12, 7.78, 2.5], [-4.23, 9.51, 3.75], [-2.11, 6.05, 4.97], [-4.23, 7.78, 6.22], [-2.12, 9.5, 7.46], [-4.23, 6.0, 8.55], [-2.13, 7.81, 9.92], [-4.24, 9.48, 13.55], [-2.09, 7.76, 14.87], [-4.23, 6.01, 16.22], [-2.12, 9.51, 17.34], [-4.23, 7.78, 18.58], [-2.12, 6.05, 19.82], [-4.23, 9.51, 21.04], [-2.12, 7.79, 22.29], [2.12, 2.6, 2.5], [0.0, 4.33, 3.75], [2.11, 0.86, 4.96], [-0.01, 2.59, 6.19], [2.13, 4.31, 7.44], [-0.02, 0.85, 8.64], [2.09, 2.66, 9.88], [-0.05, 4.4, 11.07], [2.06, 0.78, 12.38], [-0.06, 4.39, 13.71], [2.05, 2.62, 14.94], [-0.02, 0.85, 16.15], [2.12, 4.32, 17.35], [-0.01, 2.6, 18.6], [2.11, 0.86, 19.83], [-0.0, 4.33, 21.04], [2.12, 2.6, 22.29], [2.12, 7.78, 2.49], [-0.0, 9.52, 3.74], [2.12, 6.04, 4.97], [0.01, 7.77, 6.19], [2.1, 9.48, 7.39], [0.02, 6.04, 8.68], [2.13, 7.76, 9.88], [0.18, 9.57, 10.98], [2.12, 5.96, 12.35], [0.19, 9.56, 13.79], [2.13, 7.76, 14.89], [0.0, 6.04, 16.11], [2.11, 9.49, 17.39], [0.0, 7.77, 18.6], [2.12, 6.04, 19.82], [-0.0, 9.52, 21.04], [2.12, 7.78, 22.29], [6.35, 7.78, 2.5], [4.23, 9.51, 3.74], [6.35, 6.05, 4.97], [4.23, 7.76, 6.19], [6.35, 9.51, 7.43], [4.26, 5.97, 8.71], [6.35, 7.78, 9.9], [4.28, 9.42, 11.04], [6.37, 6.09, 12.34], [4.28, 9.44, 13.71], [6.34, 7.78, 14.87], [4.25, 6.01, 16.12], [6.34, 9.51, 17.36], [4.23, 7.77, 18.59], [6.35, 6.05, 19.82], [4.23, 9.51, 21.05], [6.35, 7.79, 22.29], [-3.11, 7.44, 12.35]]}, "notes_on_the_results": {"doubts": ["For S in place of Al, with one Al vacancy, at the boundary: its route along [11-1] passes a form with an atom on another element's site, and such routes weren't sought systematically."]}, "run_times": ["search for forms and paths on the learned potential PET-MAD, 3 runs (159 atoms): 22 to 1,875 s each on 16 vCPUs (AMD EPYC, AMD EPYC 9755).", "r²SCAN relaxations of forms, paths and saddles in the DFT code, 33 runs (127 to 159 atoms): 232 to 6,572 s each on 8 vCPUs (AMD EPYC, Intel Xeon).", "search for forms and paths on the learned potential PET-MAD, 17 runs (127 to 159 atoms): 1 to 1,027 s each on 8 vCPUs (AMD EPYC, AMD EPYC 9755, Intel Xeon).", "r²SCAN relaxations of forms, paths and saddles in the DFT code, 16 runs (159 atoms): 12 to 77 s each on one H100.", "force constants on the learned potential PET-MAD, from which DFT's optimiser starts, 13 runs (159 atoms): 39 to 75 s each on 8 vCPUs (AMD EPYC 9755).", "r²SCAN single point, with a search for lower electronic states, in the DFT code, 19 runs (127 to 432 atoms): 38 to 109 s each on one H100.", "PBEsol stresses of the perfect crystal, for its lattice, in the DFT code (2 atoms): 8 s on 16 vCPUs (AMD EPYC).", "PBEsol single point, with a search for lower electronic states, in the DFT code, 5 runs (127 to 159 atoms): 17 to 34 s each on one H100.", "RPBE stresses of the perfect crystal, for its lattice, in the DFT code (2 atoms): 8 s on 16 vCPUs (AMD EPYC).", "RPBE single point, with a search for lower electronic states, in the DFT code, 5 runs (127 to 159 atoms): 19 to 24 s each on one H100.", "r²SCAN single point, with a search for lower electronic states, in the DFT code, 2 runs (128 to 160 atoms): 322 to 694 s each on 16 vCPUs (AMD EPYC).", "PBEsol single point, with a search for lower electronic states, in the DFT code, 2 runs (128 to 160 atoms): 93 to 241 s each on 16 vCPUs (AMD EPYC).", "RPBE single point, with a search for lower electronic states, in the DFT code, 2 runs (128 to 160 atoms): 83 to 266 s each on 16 vCPUs (AMD EPYC).", "r²SCAN relaxation (127 atoms): 83 s on 8 vCPUs (AMD EPYC).", "r²SCAN relaxation (431 atoms): 26 s on one H100."]}